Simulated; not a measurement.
{"formula": "Na3Ir2O6", "space_group": "R-3", "property": "effective masses", "method": {"name": "r²SCAN without spin–orbit coupling or phonons, as the bare bands' conductivity masses, averaged over each edge's carriers at 300 K", "program": "The DFT code and BoltzTraP2 26.3.1"}, "notes": ["A carrier's mass is the harmonic mean over directions.", "The distance to the next band is the least at one k-point, among the states within 0.1 eV of the edge.", "A density-of-states mass is that of one band with both spins which would hold as many carriers.", "The moments are held in their order, which a real crystal may have lost at 300 K. Another order, even of nearly the same energy, can halve or double a heavy mass.", "Coordinates of k are in the reciprocal axes of the conventional cell.", "The remaining notes are on the crystal's structure and ground state.", "With spin–orbit coupling a gap in r²SCAN is usually too narrow, so it needn't be nearer the real one than the gap without.", "The magnetic orders were compared without spin–orbit coupling, which is strong on Ir, and can change which is lowest.", "r²SCAN can choose the wrong magnetic order, or give one to a crystal that really has none."], "caution": "Some of these results are doubtful; see the notes after them.", "values": {"electron_mass_mₑ": 4.0, "electron_masses_by_direction_mₑ": {"in the ab plane": 6.6, "along c": 2.2}, "electron_density_of_states_mass_mₑ": 5.1, "effective_density_of_conduction_states_at_300_K_per_cm3": 2.9e+20, "conduction_bottom_at": "near k = (0, 0, 0.33)", "distance_to_the_next_conduction_band_of_its_spin_eV": 0.0, "distance_to_the_conduction_bottom_of_the_other_spin_eV": 0.12, "hole_mass_mₑ": 1.5, "hole_masses_by_direction_mₑ": {"in the ab plane": 6.3, "along c": 0.57}, "hole_density_of_states_mass_mₑ": 2.5, "effective_density_of_valence_states_at_300_K_per_cm3": 1e+20, "valence_top_at": "zone-boundary point k = (0, 1, 0.5)", "distance_to_the_next_valence_band_of_its_spin_eV": 0.0, "distance_to_the_valence_top_of_the_other_spin_eV": 0.07}, "structure": {"cell": {"a": 9.745, "c": 10.519}, "sites": [["Na", "18f", 0.0224, 0.3951, 0.3608], ["Ir", "3a", 0, 0, 0], ["Ir", "3b", 0, 0, 0.5], ["Ir", "6c", 0, 0, 0.2405], ["O", "18f", 0.0141, 0.1554, 0.3686], ["O", "18f", 0.0211, 0.1688, 0.8811]], "relaxed_in": "r²SCAN", "starting_structure": "a guess, made by putting other elements into another crystal's structure, and relaxing or resizing it with learned potentials"}, "ground_state": {"method": "r²SCAN", "program": "dft", "energy_above_hull_meV_per_atom": 74, "magnetic_order": "ferrimagnetic"}, "notes_on_the_results": {"notes": ["Spin–orbit coupling, which is left out, takes much of r²SCAN's gap, so the real masses may be far from these, and even several times lighter.", "Two bands of one spin meet at the valence top, to within 5 meV.", "HSE06 puts the conduction bottom at Γ, so the electrons' masses may differ from these.", "The gap of these bands, 0.14 eV, is well under HSE06's, 0.93, but HSE06 can overstate the gaps of such compounds, so either may be the nearer.", "The real crystal may be a metal, without these band edges.", "The remaining notes are on the crystal's structure and ground state.", "In its magnetic order, a distortion shifts atoms by up to 0.02 Å, which is averaged out in the structure that is given.", "Without a U, the gap in r²SCAN of a compound with moments on an open d shell can be several times too narrow.", "Spin–orbit coupling takes the ground state's largest spin moment from 0.43 to 0.14 μB."], "on_the_method": {"known_error": "We have no test on magnets or on bands as narrow as its electrons', whose masses depend strongly on the functional, and whose real carriers often hop as small polarons."}}, "run_times": {"this_property": ["r²SCAN single point with band energies, 6 runs (22 atoms, 162 k-points, spin-polarised): from 17 s (bands at 35 k-points) to 2.7 min (bands at 267 k-points) on 16 vCPUs, summing to 8.2 min.", "BoltzTraP2, band interpolation and Boltzmann transport (22 atoms, 10 bands, 669 irreducible k-points): 18 s on 4 vCPUs (AMD EPYC).", "Together these used 2.2 vCPU-hours."]}}